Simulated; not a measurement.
{"reaction": "MoOF4 + cyclo[OSiH2OSiH2OSiH2] → MoO(OSiH2OSiH2OSiH2F)F3", "site": "cyclo[OSiH2OSiH2OSiH2] stands for a siloxane ring of three Si. The surface is silica.", "what": "Exchange, which opens the ring. It breaks Mo–F and Si–O, and makes Mo–O and Si–F.", "about": "In area-selective deposition, unwanted growth often starts at a few sites or flaws of the surface that should stay bare. This is one first reaction at such a site, of a precursor, a fragment of one, an inhibitor, a co-reactant or a by-product. The second reactant is a small molecule that stands for one site of a surface, and its other groups only cap the bonds that would go on into the solid. It's free in the gas, so it lacks the solid's stiffness, crowding and neighbouring sites, and a cap that bends round and binds can set a value or a trend. Each molecule is taken as a monomer, though some dimerise, as many of Al's do. The entropies and rates are those of two free molecules, so they don't give a chance of sticking to a surface. The reaction was listed by rule, so the same pair may react faster in another way, and its molecules may never have been made. A complex may be held by a cap, and needn't be the lowest. Formulas show which atoms were joined at the start, and no multiple bonds.", "method": {"program": "PySCF 2.15.1, in Gaussian basis sets with density fitting. Elements beyond Kr have scalar-relativistic core potentials, and lighter ones no relativity.", "search": "The learned potential OrbMol-v2 searched each molecule's shapes, conformers and spins. It sought the path from random guesses with the bonds half made, and by drawing the free molecules together, and followed each saddle down on both sides. Isomers of one complex are taken to interconvert freely.", "structures": "The lowest few forms of each molecule and the lowest path's saddles were relaxed in ωB97X-D3(BJ), in def2-TZVP with def2-SVP on C and H. So were that path's intermediates, and the reactants' complex and the deepest one where the potential binds them by over 34 kJ/mol, in one whole spin. That functional also gave the harmonic vibrations (by finite differences), the dipoles, the Mayer bond orders and the Hirshfeld charges, whose free atoms are spherical, spin-restricted Hartree–Fock ones. A structure that is marked as repeated is ωB97X-V's instead, as are its vibrations.", "energies": "Single points on those structures in def2-TZVPD, with no counterpoise correction. ωB97M-V is the main method, and each molecule has the spin that is lowest in it. Open shells are unrestricted, and so is a singlet saddle, pair's complex or molecule with a partly filled d shell, where ωB97X-D3(BJ) finds that lower. Those states were tested for stability only in that functional, from which the others start. The d⁰ molecules of Cr, Ru and Os were tested too, unless a doubt says otherwise, but are taken as open shells only where all four functionals prefer that by 8 kJ/mol or more, since exact exchange favours it. Other singlet molecules are restricted and untested. r²SCAN has no exact exchange, and usually puts barriers too low. Spin–orbit coupling is left out, but for the levels of free O, OH and halogen atoms, which are from separate first-order PBE0 runs in our DFT code.", "thermal_terms": "Ideal gases at 1 bar, of rigid rotors with unscaled harmonic vibrations, each in one conformer. The entropy of modes under about 100 cm⁻¹ is damped by Grimme's formula. All the methods share these terms.", "rates": "Transition-state theory from the free reactants over each saddle, with Eckart's tunnelling. That is in series with their meeting, as hard spheres 5 Å across, and with the products' parting, by detailed balance with such a meeting (or for a single product, with its falling apart at kT/h). They're forward rates, in the limit of high pressure, with any complex in a steady state. An error of 10 kJ/mol changes one eightfold at 300 °C. The shared entropies' error can be tenfold too, and isn't in the spread."}, "known_errors": ["Against measurements on small molecules, ωB97M-V missed three of our five marks. Its reaction enthalpies are off by 7 kJ/mol on average (8%) in 27 cases with no transition metal, which passed, and by 20 (24%) in 14 with one, which missed. Its 16 rates of abstraction are off threefold on average, which passed. Its 12 other rates are off twentyfold, and their changes between like cases by 106%, which missed. The worst are its only two of transition metals: Ti(NMe2)4 with NH3 is ten million times too slow, for no known reason, and Fe(CO)4 with H2, which changes spin, 20,000 times too fast. Its 20 activation energies are off by 7 kJ/mol (42%), which missed. In that order CCSD(T), which lacks that Ti case, is off by 6%, 16%, elevenfold, eightfold and 21%. Four more cases have no calculated rate. Nearly all the rates are of silanes and germanes, and none is of Mo, W, Ru, Rh or Ir, nor of an exchange between centres, a silylation, an addition to an oxo or a transfer of O.", "In 47 random cases with a rate, most of them small, a separate search from other random starts gave one over ten times higher in 1 (2%), by 300,000 times, and over ten times lower in 2.", "DFT refines only the potential's lowest saddle for a stage, unless that fails. ", "No site's model was checked against a measurement on a surface. So a small difference between two sites may be chance."], "molecules": {"MoOF4": {"spin": "singlet", "reacting_bonds": ["Mo–F 1.84 Å, order 0.90"], "charges_e": ["Mo +1.13"], "dipole_D": 0.24, "symmetry_number": 4}, "cyclo[OSiH2OSiH2OSiH2]": {"spin": "singlet", "reacting_bonds": ["Si–O 1.64 Å, order 1.11"], "charges_e": ["Si +0.51"], "dipole_D": 0.0, "symmetry_number": 6}, "MoO(OSiH2OSiH2OSiH2F)F3": {"spin": "singlet", "reacting_bonds": ["Mo–O 1.84 Å, order 0.98", "Si–F 1.64 Å, order 0.91"], "charges_e": ["Mo +1.06", "Si +0.51"], "dipole_D": 3.09, "symmetry_number": 1}}, "the_parted_bond_in_the_product": "Mo–F 2.54 Å, order 0.15", "reaction_enthalpy_at_298_K_kJ_mol": {"ωB97M-V": -84.1, "PW6B95-D3(BJ)": -90.1, "PBE0-D3(BJ)": -79.6, "r²SCAN-D4": -82.6, "range": "10.5 kJ/mol, 12% of their mean size", "signs": "agree"}, "of_which_zero_point_kJ_mol": 3.6, "reaction_entropy_at_298_K_J_mol_K": -152.9, "ωB97M-V_reaction_free_energy_at_1_bar_kJ_mol": {"100 °C": -26.6, "200 °C": -10.8, "300 °C": 4.8, "400 °C": 20.2}, "paths": [{"whole_spin": "singlet", "tries": 128, "path": "The lowest found. A lower one may exist.", "stages": [{"repeated": "So it was repeated in ωB97X-V, which gave any structure and vibrations here. ", "saddle_between": "the reactants' complex and the product, by descents on the potential, whose saddle is like this one", "imaginary_mode_cm-1": "188i", "enthalpy_over_the_free_reactants_at_298_K_kJ_mol": {"ωB97M-V": 17.4, "PW6B95-D3(BJ)": 17.0, "PBE0-D3(BJ)": 23.7, "r²SCAN-D4": 20.5, "range": "6.7 kJ/mol, 34% of their mean size", "signs": "agree"}, "of_which_zero_point_kJ_mol": 2.7, "entropy_at_298_K_J_mol_K": -170.4, "parting": ["Mo–F 2.16 Å, order 0.30", "Si–O 1.99 Å, order 0.47"], "forming": ["Mo–O 2.01 Å, order 0.56", "Si–F 1.79 Å, order 0.62"], "charge_on_the_first_reactants_atoms_e": 0.01, "structure_Å": "Mo 0.00 0.00 0.00; F 0.95 1.58 -0.02; F -1.35 -1.22 0.26; F -1.52 1.33 0.74; F 0.61 -0.33 1.69; O 0.95 -0.89 -1.00; O -2.03 1.05 -4.00; Si -2.98 2.36 -3.65; H -2.56 3.51 -4.48; H -4.39 1.98 -3.91; O -2.73 2.69 -2.08; Si -2.54 1.92 -0.62; H -2.72 3.13 0.21; H -3.58 0.87 -0.52; O -1.13 0.78 -1.46; Si -0.91 0.31 -3.09; H -1.09 -1.16 -3.14; H 0.46 0.73 -3.46"}], "lowest_complexes_found": [{"what": "the reactants' complex", "enthalpy_over_the_free_reactants_at_298_K_kJ_mol": {"ωB97M-V": -55.8, "PW6B95-D3(BJ)": -55.0, "PBE0-D3(BJ)": -48.1, "r²SCAN-D4": -51.3, "range": "7.7 kJ/mol, 15% of their mean size", "signs": "agree"}, "entropy_at_298_K_J_mol_K": -160.1, "parting": ["Mo–F 1.85 Å, order 0.86", "Si–O 1.68 Å, order 0.90"], "forming": ["Mo–O 2.42 Å, order 0.21", "Si–F 2.79 Å, order 0.03"], "charge_on_the_first_reactants_atoms_e": -0.03}]}], "rates": {"°C": [100, 200, 300, 400], "log10_rate_constant_cm3_per_molecule_and_s": {"ωB97M-V": [-17.8, -17.1, -16.6, -16.2], "PW6B95-D3(BJ)": [-17.7, -17.0, -16.6, -16.2], "PBE0-D3(BJ)": [-18.7, -17.8, -17.2, -16.7], "r²SCAN-D4": [-18.2, -17.4, -16.9, -16.5], "range": [1.0, 0.8, 0.6, 0.5]}, "ωB97M-V_log10_chance_per_collision": [-8.2, -7.5, -7.1, -6.7], "ωB97M-V_limited_at_300_°C_by": "a saddle", "ωB97M-V_tunnelling_factor_at_the_highest_saddle": [1.0, 1.0, 1.0, 1.0]}, "doubts": ["Some of these results are doubtful; see the notes after them."], "notes_on_the_results": {"doubts": ["In the product the new group has bent back and binds the metal again (Mo–F 2.54 Å, order 0.15), which lowers its enthalpy and entropy. A surface may not allow that, unless it's by a neighbouring group of the site itself."]}, "run_times": ["search over shapes, conformers and spins, with the learned potential OrbMol-v2, 3 runs (6 to 18 atoms): 22 to 78 s each on 4 vCPUs (AMD EPYC, Intel Xeon).", "ωB97X-D3(BJ) relaxations and vibrations, and single points in four functionals, in PySCF, 2 runs (6 to 12 atoms): 175 to 376 s each on 8 vCPUs (AMD EPYC).", "ωB97X-D3(BJ) relaxations and vibrations, and single points in four functionals, in PySCF (18 atoms): 1,633 s on 32 vCPUs (Intel Xeon).", "search for a reaction's path, with the learned potential OrbMol-v2, 2 runs (18 atoms): 553 to 739 s each on 16 vCPUs (AMD EPYC).", "ωB97X-D3(BJ) saddle search and vibrations, and single points in four functionals, in PySCF (18 atoms): 1,411 s on 32 vCPUs (AMD EPYC).", "ωB97X-V saddle search and vibrations, and single points in four functionals, in PySCF (18 atoms): 2,290 s on 32 vCPUs (AMD EPYC).", "ωB97X-D3(BJ) relaxation of a complex, its vibrations, and single points in four functionals, in PySCF (18 atoms): 1,680 s on 32 vCPUs (Intel Xeon)."]}